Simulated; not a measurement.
{"formula": "RaBeSiO4", "space_group": "Cm", "property": "Bader charges", "method": {"name": "r²SCAN, with Bader's analysis of the density", "program": "our DFT code", "known_error": "In our tests on over 100 crystals, our DFT code's and VASP's mean charges of an element differed by 0.01 e in the median, and by about 0.3 e at most, in perchlorates, where our DFT code's match a calculation with all the electrons."}, "notes": ["A Bader charge is not an oxidation state: in a salt it's usually smaller, and in an alloy it also counts how the atoms share the space.", "Our own script averages the atoms' charges, and gives any maximum of the density on a bond between two like atoms of a non-metal or metalloid to those atoms.", "The values leave out spin–orbit coupling.", "The remaining notes are on the crystal's structure and ground state.", "Nearly all the compounds of Ra from which the hull is built are copies of like elements' compounds, so a missing competing phase is likelier than usual.", "The gap in r²SCAN is typically 20 to 30% too narrow, by our tests."], "structure": {"cell": {"a": 8.992, "b": 5.27, "c": 5.156, "beta": 124.77}, "sites": [["Ra", "2a", 0, 0, 0], ["Be", "2a", 0.2619, 0, 0.7616], ["Si", "2a", 0.5114, 0, 0.5111], ["O", "2a", 0.3502, 0, 0.1369], ["O", "2a", 0.4259, 0, 0.7161], ["O", "4b", 0.1368, 0.2494, 0.5981]], "relaxed_in": "r²SCAN", "starting_structure": "a guess, made by putting other elements into another crystal's structure, with its cell estimated from like compounds, by learned potentials and a fit to DFT's volumes"}, "values": {"mean_charges_e": {"Ra": 1.69, "Be": 1.77, "Si": 3.33, "O": -1.7}, "mean_basin_volumes_Å3": {"Ra": 28.4, "Be": 1.3, "Si": 2.8, "O": 16.3}}, "ground_state": {"method": "r²SCAN", "program": "our DFT code", "energy_above_hull_meV_per_atom": 0, "magnetic_order": "none"}, "notes_on_the_results": {"notes": ["The basins leave out 3% of the cell, where the density is under 0.001 electrons per bohr³."]}, "run_times": {"this_property": ["Our DFT code, r²SCAN single point with Bader charges (7 atoms, 7×7×7 k-mesh): 34 s on 4 vCPUs (Intel Xeon)."]}}